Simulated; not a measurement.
{"series": "Diffusion of Al along the Σ3 (111)[1-10] symmetric tilt boundary of metals", "what_changes": "the host", "about": "These values are gathered from the members' own records, and the series may have further members that aren't given here. A pair of members is compared in the methods that have both. The methods disagree on it if two put it in opposite orders, each by more than any stated margin, and it's otherwise too close to tell if one is within that margin. Signs are counted likewise. A percentage is null where the mean size is within the margin. Agreement between methods doesn't show that they're right.", "quantities": [{"quantity": "activation energy in the easiest direction, in eV", "methods_and_checks": ["r²SCAN forms and saddles in the DFT code, from a learned potential's search, with the other methods as single points on those structures, scaled to their own lattices. They're at 0 K, with one defect in a small periodic cell. Each activation energy counts from the lowest state in its own cell, so a boundary that binds the mover can have a higher one than the crystal and still carry more. H, B, C, N and O were made to travel only as interstitials. This sort missed its lab check, of activation energies in metals. Differences between guests in one metal were off by 0.41 eV, or 148% of their measured size. Differences between metals' self-diffusion were off by 0.50 eV, or 54% of their measured size. Most guests' measurements are of the triple product, which includes segregation, and were compared with the route's top over the guest in the perfect crystal. The median of three of our higher-energy boundaries stood for a polycrystal. Each was taken in its easiest direction, though a real polycrystal needs the harder ones too."], "members": [{"member": "Cu (fcc)", "r²SCAN": 1.9, "PBEsol": 1.99, "RPBE": 1.64}, {"member": "Mo (bcc)", "r²SCAN": 1.96, "PBEsol": 1.74, "RPBE": 1.69}, {"member": "Rh (fcc)", "r²SCAN": 3.24, "PBEsol": 3.61, "RPBE": 3.02}, {"member": "W (bcc)", "r²SCAN": 2.27, "PBEsol": 2.2, "RPBE": 2.06}, {"member": "Ir (fcc)", "r²SCAN": 3.65, "PBEsol": 3.96, "RPBE": 3.4}], "agreement": {"margin": 0.05, "all methods": {"on_each_member's_sign": {"agree": 5, "disagree": 0}, "on_each_pair's_order": {"agree": 9, "disagree": 1}}, "PBEsol against r²SCAN": {"on_each_member's_sign": {"agree": 5, "disagree": 0}, "on_each_pair's_order": {"agree": 9, "disagree": 1}, "mean_difference": 0.096, "mean_absolute_difference_as_percent_of_the_mean_size": 8.1, "mean_absolute_difference_in_changes_between_members_as_percent_of_their_mean_size": 32.6}, "RPBE against r²SCAN": {"on_each_member's_sign": {"agree": 5, "disagree": 0}, "on_each_pair's_order": {"agree": 9, "disagree": 0, "too_close_to_tell": 1}, "mean_difference": -0.242, "mean_absolute_difference_as_percent_of_the_mean_size": 9.3, "mean_absolute_difference_in_changes_between_members_as_percent_of_their_mean_size": 3.3}}}, {"quantity": "segregation energy of the lowest state, in eV (negative where it's bound)", "methods_and_checks": ["r²SCAN forms and saddles in the DFT code, from a learned potential's search, with the other methods as single points on those structures, scaled to their own lattices. They're at 0 K, with one defect in a small periodic cell. Each activation energy counts from the lowest state in its own cell, so a boundary that binds the mover can have a higher one than the crystal and still carry more. H, B, C, N and O were made to travel only as interstitials. This sort missed its lab check, of activation energies in metals. Differences between guests in one metal were off by 0.41 eV, or 148% of their measured size. Differences between metals' self-diffusion were off by 0.50 eV, or 54% of their measured size. Most guests' measurements are of the triple product, which includes segregation, and were compared with the route's top over the guest in the perfect crystal. The median of three of our higher-energy boundaries stood for a polycrystal. Each was taken in its easiest direction, though a real polycrystal needs the harder ones too."], "members": [{"member": "Cu (fcc)", "r²SCAN": 0.0, "PBEsol": 0.0, "RPBE": 0.0}, {"member": "Mo (bcc)", "r²SCAN": -0.24, "PBEsol": -0.13, "RPBE": -0.19}, {"member": "Rh (fcc)", "r²SCAN": -0.08, "PBEsol": -0.08, "RPBE": -0.07}, {"member": "W (bcc)", "r²SCAN": -0.44, "PBEsol": -0.31, "RPBE": -0.33}, {"member": "Ir (fcc)", "r²SCAN": -0.14, "PBEsol": -0.16, "RPBE": -0.14}], "agreement": {"margin": 0.05, "all methods": {"on_each_member's_sign": {"agree": 4, "disagree": 0, "too_close_to_tell": 1}, "on_each_pair's_order": {"agree": 8, "disagree": 0, "too_close_to_tell": 2}}, "PBEsol against r²SCAN": {"on_each_member's_sign": {"agree": 4, "disagree": 0, "too_close_to_tell": 1}, "on_each_pair's_order": {"agree": 8, "disagree": 0, "too_close_to_tell": 2}, "mean_difference": 0.044, "mean_absolute_difference_as_percent_of_the_mean_size": 28.9, "mean_absolute_difference_in_changes_between_members_as_percent_of_their_mean_size": 39.4}, "RPBE against r²SCAN": {"on_each_member's_sign": {"agree": 4, "disagree": 0, "too_close_to_tell": 1}, "on_each_pair's_order": {"agree": 9, "disagree": 0, "too_close_to_tell": 1}, "mean_difference": 0.034, "mean_absolute_difference_as_percent_of_the_mean_size": 18.9, "mean_absolute_difference_in_changes_between_members_as_percent_of_their_mean_size": 26.0}}}, {"quantity": "activation energy in the easiest direction less the perfect crystal's, in eV", "methods_and_checks": ["r²SCAN forms and saddles in the DFT code, from a learned potential's search, with the other methods as single points on those structures, scaled to their own lattices. They're at 0 K, with one defect in a small periodic cell. Each activation energy counts from the lowest state in its own cell, so a boundary that binds the mover can have a higher one than the crystal and still carry more. H, B, C, N and O were made to travel only as interstitials. This sort missed its lab check, of activation energies in metals. Differences between guests in one metal were off by 0.41 eV, or 148% of their measured size. Differences between metals' self-diffusion were off by 0.50 eV, or 54% of their measured size. Most guests' measurements are of the triple product, which includes segregation, and were compared with the route's top over the guest in the perfect crystal. The median of three of our higher-energy boundaries stood for a polycrystal. Each was taken in its easiest direction, though a real polycrystal needs the harder ones too."], "members": [{"member": "Cu (fcc)", "r²SCAN": 0.01, "PBEsol": 0.01, "RPBE": 0.01}, {"member": "Mo (bcc)", "r²SCAN": -2.49, "PBEsol": -2.53, "RPBE": -2.29}, {"member": "Rh (fcc)", "r²SCAN": -0.22, "PBEsol": -0.2, "RPBE": -0.18}, {"member": "W (bcc)", "r²SCAN": -3.24, "PBEsol": -3.01, "RPBE": -2.86}, {"member": "Ir (fcc)", "r²SCAN": -0.46, "PBEsol": -0.49, "RPBE": -0.45}], "agreement": {"margin": 0.05, "all methods": {"on_each_member's_sign": {"agree": 4, "disagree": 0, "too_close_to_tell": 1}, "on_each_pair's_order": {"agree": 10, "disagree": 0}}, "PBEsol against r²SCAN": {"on_each_member's_sign": {"agree": 4, "disagree": 0, "too_close_to_tell": 1}, "on_each_pair's_order": {"agree": 10, "disagree": 0}, "mean_difference": 0.036, "mean_absolute_difference_as_percent_of_the_mean_size": 5.0, "mean_absolute_difference_in_changes_between_members_as_percent_of_their_mean_size": 6.7}, "RPBE against r²SCAN": {"on_each_member's_sign": {"agree": 4, "disagree": 0, "too_close_to_tell": 1}, "on_each_pair's_order": {"agree": 10, "disagree": 0}, "mean_difference": 0.126, "mean_absolute_difference_as_percent_of_the_mean_size": 9.8, "mean_absolute_difference_in_changes_between_members_as_percent_of_their_mean_size": 10.8}}}, {"quantity": "activation energy of that mover's dilute flux in the easiest direction less the perfect crystal's, in eV (with the segregation energy counted)", "methods_and_checks": ["r²SCAN forms and saddles in the DFT code, from a learned potential's search, with the other methods as single points on those structures, scaled to their own lattices. They're at 0 K, with one defect in a small periodic cell. Each activation energy counts from the lowest state in its own cell, so a boundary that binds the mover can have a higher one than the crystal and still carry more. H, B, C, N and O were made to travel only as interstitials. This sort missed its lab check, of activation energies in metals. Differences between guests in one metal were off by 0.41 eV, or 148% of their measured size. Differences between metals' self-diffusion were off by 0.50 eV, or 54% of their measured size. Most guests' measurements are of the triple product, which includes segregation, and were compared with the route's top over the guest in the perfect crystal. The median of three of our higher-energy boundaries stood for a polycrystal. Each was taken in its easiest direction, though a real polycrystal needs the harder ones too."], "members": [{"member": "Cu (fcc)", "r²SCAN": 0.01, "PBEsol": 0.01, "RPBE": 0.01}, {"member": "Mo (bcc)", "r²SCAN": -2.72, "PBEsol": -2.66, "RPBE": -2.48}, {"member": "Rh (fcc)", "r²SCAN": -0.31, "PBEsol": -0.27, "RPBE": -0.25}, {"member": "W (bcc)", "r²SCAN": -3.67, "PBEsol": -3.32, "RPBE": -3.19}, {"member": "Ir (fcc)", "r²SCAN": -0.6, "PBEsol": -0.64, "RPBE": -0.59}], "agreement": {"margin": 0.05, "all methods": {"on_each_member's_sign": {"agree": 4, "disagree": 0, "too_close_to_tell": 1}, "on_each_pair's_order": {"agree": 10, "disagree": 0}}, "PBEsol against r²SCAN": {"on_each_member's_sign": {"agree": 4, "disagree": 0, "too_close_to_tell": 1}, "on_each_pair's_order": {"agree": 10, "disagree": 0}, "mean_difference": 0.082, "mean_absolute_difference_as_percent_of_the_mean_size": 6.7, "mean_absolute_difference_in_changes_between_members_as_percent_of_their_mean_size": 8.6}, "RPBE against r²SCAN": {"on_each_member's_sign": {"agree": 4, "disagree": 0, "too_close_to_tell": 1}, "on_each_pair's_order": {"agree": 10, "disagree": 0}, "mean_difference": 0.158, "mean_absolute_difference_as_percent_of_the_mean_size": 10.8, "mean_absolute_difference_in_changes_between_members_as_percent_of_their_mean_size": 12.2}}}]}